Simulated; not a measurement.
{"reaction": "WO2(OH)Cl + H2O → WO2(OH)2 + HCl", "what": "Protolysis in the gas: the OH of H2O takes the place of Cl on W, and that leaves with its H.", "about": "One reaction of two uncharged molecules in the gas. The first is a precursor for atomic layer or chemical vapour deposition, a fragment of one or the product of its earlier exchanges, and the other a co-reactant, etchant, by-product or radical that it may meet. Such reactions run where doses overlap, and are only analogues of those on a surface. The reaction was listed by rule, so the same pair may react faster in another way, and its molecules may never have been made. Each is taken as a monomer, though some, such as BH3 and many of Al's, dimerise. Formulas show which atoms are joined, and no multiple bonds.", "method": {"program": "PySCF 2.15.1, in Gaussian basis sets with density fitting. Elements beyond Kr have scalar-relativistic core potentials, and lighter ones no relativity.", "search": "The learned potential OrbMol-v2 searched each molecule's shapes, conformers and spins. It sought the path from random guesses with the bonds half made, and by drawing the free molecules together, and followed each saddle down on both sides. Isomers of one complex are taken to interconvert freely.", "structures": "The lowest few forms of each molecule and the lowest path's saddles were relaxed in ωB97X-D3(BJ), in def2-TZVP with def2-SVP on C and H. So were that path's intermediates, and the reactants' complex and the deepest one where the potential binds them by over 34 kJ/mol, in one whole spin. That functional also gave the harmonic vibrations (by finite differences), the dipoles, the Mayer bond orders and the Hirshfeld charges, whose free atoms are spherical, spin-restricted Hartree–Fock ones.", "energies": "Single points on those structures in def2-TZVPD, with no counterpoise correction. ωB97M-V is the main method, and each molecule has the spin that is lowest in it. Open shells are unrestricted, and so is a singlet saddle, pair's complex or molecule with a partly filled d shell, where ωB97X-D3(BJ) finds that lower. Those states were tested for stability only in that functional, from which the others start. The d⁰ molecules of Cr, Ru and Os were tested too, unless a doubt says otherwise, but are taken as open shells only where all four functionals prefer that by 8 kJ/mol or more, since exact exchange favours it. Other singlet molecules are restricted and untested. r²SCAN has no exact exchange, and usually puts barriers too low. Spin–orbit coupling is left out, but for the levels of free O, OH and halogen atoms, which are from separate first-order PBE0 runs in our DFT code.", "CCSD(T)": "On restricted Hartree–Fock orbitals with a frozen core, in def2-TZVPP, plus MP2's change on going to def2-QZVPP. It isn't extrapolated to a complete basis. Transition metals' outer s and p shells, and the d shells of Ga to Br and In to I, are correlated in these valence bases with no counterpoise correction, which overbinds their saddles and complexes (by up to 26 kJ/mol, or 39%, in a few tests in MP2).", "thermal_terms": "Ideal gases at 1 bar, of rigid rotors with unscaled harmonic vibrations, each in one conformer. The entropy of modes under about 100 cm⁻¹ is damped by Grimme's formula. All the methods share these terms.", "rates": "Transition-state theory from the free reactants over each saddle, with Eckart's tunnelling. That is in series with their meeting, as hard spheres 5 Å across, and with the products' parting, by detailed balance with such a meeting (or for a single product, with its falling apart at kT/h). They're forward rates, in the limit of high pressure, with any complex in a steady state. An error of 10 kJ/mol changes one eightfold at 300 °C. The shared entropies' error can be tenfold too, and isn't in the spread."}, "known_errors": ["Against measurements on small molecules, ωB97M-V missed three of our five marks. Its reaction enthalpies are off by 7 kJ/mol on average (8%) in 27 cases with no transition metal, which passed, and by 20 (24%) in 14 with one, which missed. Its 16 rates of abstraction are off threefold on average, which passed. Its 12 other rates are off twentyfold, and their changes between like cases by 106%, which missed. The worst are its only two of transition metals: Ti(NMe2)4 with NH3 is ten million times too slow, for no known reason, and Fe(CO)4 with H2, which changes spin, 20,000 times too fast. Its 20 activation energies are off by 7 kJ/mol (42%), which missed. In that order CCSD(T), which lacks that Ti case, is off by 6%, 16%, elevenfold, eightfold and 21%. Four more cases have no calculated rate. Nearly all the rates are of silanes and germanes, and none is of Mo, W, Ru, Rh or Ir, nor of an exchange between centres, a silylation, an addition to an oxo or a transfer of O.", "In 47 random cases with a rate, most of them small, a separate search from other random starts gave one over ten times higher in 1 (2%), by 300,000 times, and over ten times lower in 2.", "DFT refines only the potential's lowest saddle for a stage, unless that fails. "], "molecules": {"WO2(OH)Cl": {"spin": "singlet", "reacting_bonds": ["W–Cl 2.27 Å, order 1.06"], "charges_e": ["W +0.85"], "dipole_D": 3.18, "symmetry_number": 1}, "H2O": {"spin": "singlet", "reacting_bonds": ["H–O 0.96 Å, order 1.00"], "dipole_D": 2.05, "symmetry_number": 2}, "WO2(OH)2": {"spin": "singlet", "reacting_bonds": ["W–O 1.88 Å, order 1.07"], "charges_e": ["W +0.91"], "dipole_D": 3.01, "symmetry_number": 2}, "HCl": {"spin": "singlet", "reacting_bonds": ["H–Cl 1.28 Å, order 0.99"], "dipole_D": 1.26, "symmetry_number": 1}}, "reaction_enthalpy_at_298_K_kJ_mol": {"ωB97M-V": 15.2, "PW6B95-D3(BJ)": 19.9, "PBE0-D3(BJ)": 21.2, "r²SCAN-D4": 18.2, "CCSD(T)": 19.7, "range": "6.0 kJ/mol, 32% of their mean size", "signs": "agree"}, "of_which_zero_point_kJ_mol": -7.4, "reaction_entropy_at_298_K_J_mol_K": -10.1, "ωB97M-V_reaction_free_energy_at_1_bar_kJ_mol": {"100 °C": 18.9, "200 °C": 19.6, "300 °C": 20.2, "400 °C": 20.7}, "paths": [{"whole_spin": "singlet", "tries": 240, "path": "The lowest found. A lower one may exist.", "stages": [{"saddle_between": "the reactants' complex and the products' complex, by descents in DFT", "imaginary_mode_cm-1": "743i", "enthalpy_over_the_free_reactants_at_298_K_kJ_mol": {"ωB97M-V": 35.9, "PW6B95-D3(BJ)": 40.3, "PBE0-D3(BJ)": 32.8, "r²SCAN-D4": 24.3, "CCSD(T)": 37.7, "range": "16.0 kJ/mol, 47% of their mean size", "signs": "agree"}, "of_which_zero_point_kJ_mol": -4.6, "entropy_at_298_K_J_mol_K": -154.5, "parting": ["W–Cl 2.78 Å, order 0.37", "H–O 1.27 Å, order 0.34"], "forming": ["W–O 2.01 Å, order 0.73", "H–Cl 1.49 Å, order 0.60"], "charge_on_the_first_reactants_atoms_e": -0.1, "structure_Å": "W 0.00 0.00 0.00; Cl -1.94 1.98 0.12; O -1.48 -1.11 -0.34; H -2.21 -0.79 -0.89; O 1.16 -1.10 0.55; O 0.62 0.65 -1.44; O 0.15 1.31 1.52; H -0.83 2.01 1.11; H 0.95 1.53 2.01"}], "lowest_complexes_found": [{"what": "the reactants' complex", "enthalpy_over_the_free_reactants_at_298_K_kJ_mol": {"ωB97M-V": -43.8, "PW6B95-D3(BJ)": -39.4, "PBE0-D3(BJ)": -39.2, "r²SCAN-D4": -43.4, "range": "4.6 kJ/mol, 11% of their mean size", "signs": "agree"}, "entropy_at_298_K_J_mol_K": -145.4, "parting": ["W–Cl 2.31 Å, order 0.96", "H–O 0.97 Å, order 0.96"], "forming": ["W–O 2.39 Å, order 0.26", "H–Cl 2.72 Å, order 0.00"], "charge_on_the_first_reactants_atoms_e": -0.2}]}], "rates": {"°C": [100, 200, 300, 400], "log10_rate_constant_cm3_per_molecule_and_s": {"ωB97M-V": [-19.4, -18.2, -17.4, -16.8], "PW6B95-D3(BJ)": [-20.0, -18.7, -17.8, -17.1], "PBE0-D3(BJ)": [-18.9, -17.9, -17.1, -16.5], "r²SCAN-D4": [-17.7, -16.9, -16.3, -15.9], "CCSD(T)": [-19.6, -18.4, -17.6, -16.9], "range": [2.3, 1.8, 1.5, 1.2]}, "ωB97M-V_log10_chance_per_collision": [-10.1, -9.0, -8.2, -7.6], "ωB97M-V_limited_at_300_°C_by": "a saddle", "ωB97M-V_tunnelling_factor_at_the_highest_saddle": [1.5, 1.3, 1.2, 1.1]}, "run_times": ["search over shapes, conformers and spins, with the learned potential OrbMol-v2, 4 runs (2 to 7 atoms): 10 to 34 s each on 4 vCPUs (AMD EPYC, Intel Xeon).", "ωB97X-D3(BJ) relaxations and vibrations, and single points in four functionals, in PySCF, 2 runs (6 to 7 atoms): 196 to 230 s each on 8 vCPUs (Intel Xeon).", "ωB97X-D3(BJ) relaxations and vibrations, and single points in four functionals, in PySCF, 2 runs (2 to 3 atoms): 8 to 18 s each on 4 vCPUs (AMD EPYC).", "search for a reaction's path, with the learned potential OrbMol-v2, 2 runs (9 atoms): 161 to 427 s each on 16 vCPUs (AMD EPYC, Intel Xeon).", "ωB97X-D3(BJ) saddle search and vibrations, and single points in four functionals, in PySCF (9 atoms): 923 s on 8 vCPUs (Intel Xeon).", "ωB97X-D3(BJ) relaxation of a complex, its vibrations, and single points in four functionals, in PySCF (9 atoms): 501 s on 8 vCPUs (AMD EPYC).", "CCSD(T) in a triple-zeta basis, and MP2 in that and a quadruple-zeta one, in PySCF (9 atoms): 627 s on 16 vCPUs (AMD EPYC).", "CCSD(T) in a triple-zeta basis, and MP2 in that and a quadruple-zeta one, in PySCF, 2 runs (6 to 7 atoms): 345 to 350 s each on 8 vCPUs (AMD EPYC).", "CCSD(T) in a triple-zeta basis, and MP2 in that and a quadruple-zeta one, in PySCF, 2 runs (2 to 3 atoms): 4 to 5 s each on 4 vCPUs (AMD EPYC)."]}